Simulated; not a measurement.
{"formula": "Ca4AcO(BO3)3", "space_group": "Cm", "property": "band gap", "method": {"name": "HSE06, without phonons or spin–orbit coupling, but for the values that name the coupling", "program": "dft", "known_error": "In our tests on crystals other than halides to which it gave 4 to 6 eV, HSE06 missed 14 measured band gaps by 0.4 eV on average, nearly always too narrow, and 28 edges of absorption by as much, either way."}, "notes": ["The change that spin–orbit coupling makes to the gap is from HSE06 made self-consistent with it."], "structure": {"cell": {"a": 8.229, "b": 16.082, "c": 3.671, "beta": 101.29}, "sites": [["Ca", "4b", 0, 0.1152, 0], ["Ca", "4b", 0.1326, 0.3196, 0.3424], ["Ac", "2a", 0.3515, 0, 0.6611], ["B", "2a", 0.7469, 0, 0.3784], ["B", "4b", 0.3139, 0.1973, 0.7586], ["O", "2a", 0.1624, 0, 0.0748], ["O", "2a", 0.5757, 0, 0.2784], ["O", "4b", 0.165, 0.1679, 0.5586], ["O", "4b", 0.3176, 0.2722, 0.9404], ["O", "4b", 0.3299, 0.4251, 0.4276], ["O", "4b", 0.4582, 0.152, 0.7697]], "relaxed_in": "r²SCAN", "starting_structure": "a guess, made by putting other elements into another crystal's structure, and relaxing or resizing it with learned potentials"}, "values": {"band_gap_eV": 5.81, "gap_type": "direct", "valence_top_at": "Γ", "conduction_bottom_at": "Γ", "least_direct_gap_eV": 5.81, "band_gap_with_spin_orbit_eV": 5.8, "least_direct_gap_with_spin_orbit_eV": 5.8}, "ground_state": {"method": "r²SCAN", "program": "dft", "energy_above_hull_meV_per_atom": 22, "band_gap_eV": 4.74, "band_gap_with_spin_orbit_eV": 4.74, "magnetic_order": "none"}, "run_times": {"this_property": ["HSE06 single point with band energies (18 atoms, 24 k-points, bands at 4 k-points): 40 s on 16 vCPUs (Intel Xeon).", "HSE06 single point (18 atoms, 20 k-points): 27 s on 16 vCPUs (Intel Xeon).", "HSE06+SOC single point (18 atoms, 20 k-points): 5.4 min on 32 vCPUs (Intel Xeon).", "Together these used 3.2 vCPU-hours."]}}